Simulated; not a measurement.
{"title": "Electromigration barriers: the V interstitial in VSi2", "crystal": {"formula": "VSi2", "structure": "C40", "space group": "P6_222 (180)", "r²SCAN conventional cell's edges in Å, and its angles": [4.53, 4.53, 6.326, 90.0, 90.0, 120.0]}, "method": "Plane-wave PAW DFT in our DFT code, in a periodic cell of 162 sites, at the perfect crystal's lattice at 0 K, with no spin–orbit coupling or zero-point energy. The learned potential PET-MAD proposed the starting structures, and gives none of the values. Structures and vibrations are r²SCAN's, without spin, with 0.25 eV of Gaussian smearing and k-points about 0.25 Å⁻¹ apart. Energies are single points on an interpolated mesh that is three times as fine, extrapolated from 0.15 eV of smearing to none, each with a search for lower electronic and magnetic states at 0.27 Å⁻¹. PBEsol and RPBE take those structures, scaled to their own volumes of the crystal. The smooth cutoff's middle is 390 eV in r²SCAN and 360 eV in the others. Each energy is corrected to zero pressure, by r²SCAN's stress and bulk modulus. The vibrations of the saddle of hop 6 and the saddle of hop 7 were run separately, in 27 minutes on an H100, and aren't among its listed runs.", "lab_check": "This method missed its lab check. The main method differed from the measured values of 12 energies of vacancies' formation and migration by 12% on average; 5 elements' activation energies of self-diffusion by 3% on average; 5 elements' diffusion coefficients at high temperatures by a factor of 6.9 on average (all too low); 7 tracers' activation energies in compounds by 27% on average (5 too high); and 4 tracers' diffusion coefficients in compounds by a factor of 110 on average (all too low). Those are in Al, Co, Cu, Mo, MoSi2, Ni2Si, Ni3Al, NiAl, TiAl and W, and we found no firm value for Ru, Rh or Ir. Only the compounds' tracers were outside our limits. Compounds were taken as exactly stoichiometric, though a slight excess of one element can move their energies by more than these misses.", "our_tests": "In r²SCAN, in five or six crystals of high symmetry, cells of over twice the size moved 24 single defects' formation energies by 2% on average (0.13 eV at most), and 10 vacancies' barriers by 2% (0.08 eV). One of those cells' 9 searches for an interstitial missed its lowest form, by 0.2 eV. Denser k-points moved such energies by under 1% on average, and prefactors by up to threefold. A second search, on another potential, repeated 20 of 20 defects' barriers, and VASP's single points differed on 13 by under 1% on average (0.04 eV at most). A search can still miss a lower form or route. ", "about": "As this defect travels it carries 1 V atom with it. A migration barrier is the highest saddle of the lowest route found on which the defect advances without end, over the lowest form that has the same atoms, which needn't lie on that route. How much it carries depends on its number too, so the activation energy adds its formation energy, with atoms taken from or given to the bulk. That is an effective energy at 300 °C, with the chemical potentials that the bulk's single defects set at the exact composition. Rates are from classical harmonic transition-state theory, with the forms in equilibrium with each other, and are poor for barriers under about 0.15 eV. All methods use r²SCAN's vibrations of all the free atoms, in which any mode under 1.0 THz counts as that, but for a saddle's unstable one. Diffusion is that of a walk on the listed hops. A hop with no prefactor of its own takes that of r²SCAN's limiting one, and a form with no vibrations of its own takes the entropy of r²SCAN's lowest. The walk's count of parallel paths can be threefold off. The temperatures stand for a working chip, an accelerated test and the hottest step in making its wiring, at zero pressure. The current's force isn't calculated here. Lengths are in Å, volumes in Å³, charges in e and moments in μB. Directions have three indices. Bader charges are rough, and are left out where the program found their basins unstable.", "search": {"about": "The potential tried the extra atom's hops, alone and in exchange with a neighbour. The defect could have at most two further misplaced atoms or empty sites, within about 5 Å. It sought no saddle over 7 eV. r²SCAN screened the likely hops by single points, and refined the lowest routes by climbing-image elastic bands.", "on the potential": {"forms": 6, "elastic bands": 288}, "in r²SCAN": {"single points": 18, "relaxations": 7, "elastic bands": 10}}, "effective formation energy of its lowest form, eV": {"r²SCAN": 5.71, "PBEsol": 5.59, "RPBE": 5.33, "spread": "0.38 eV, or 7% of their mean size"}, "supercell": [[0.0, 0.0, 12.6521], [13.5893, 0.0, 0.0], [-6.7947, 11.7687, 0.0]], "perfect crystal, in r²SCAN": {"Si": {"mean Bader charge": -0.44, "mean Bader volume": 13.9}, "V": {"mean Bader charge": 0.87, "mean Bader volume": 9.7}}, "forms, with energies over each method's lowest": [{"form": 1, "energy, eV": {"r²SCAN": 0.0, "PBEsol": 0.0, "RPBE": 0.0}, "in r²SCAN": {"parts": [{"part": "V interstitial", "neighbours": {"Si": "2 at 2.08, 4 at 2.48", "V": "2 at 2.40"}, "Bader charge": 0.08, "Bader volume": 10.5}], "other atoms far off any site, with that distance": [["Si", 0.8], ["Si", 0.8]], "structure": {"elements, in order": "Si108V55", "positions": [[-1.1924, 3.2743, 5.2916], [1.091, 3.2695, 1.0782], [-0.1142, 1.2368, 3.1775], [3.4323, 0.6021, 5.265], [1.0971, 0.6008, 1.0606], [2.2648, 2.6497, 9.4893], [-1.1585, 3.2785, 11.5951], [1.1628, 3.2882, 7.364], [0.0055, 1.2818, 9.4977], [3.422, 0.6399, 11.591], [1.1076, 0.6399, 7.3876], [-0.1129, 6.6085, 3.1484], [-3.4246, 7.2014, 5.2725], [-1.125, 7.2219, 1.0257], [-2.3078, 5.1997, 3.1579], [1.0913, 4.5763, 5.2481], [-1.1924, 4.5715, 1.0342], [0.0056, 6.5637, 9.4804], [-3.4236, 7.2039, 11.5869], [-1.1019, 7.2076, 7.3752], [-2.2619, 5.1996, 9.4869], [1.1626, 4.5577, 11.6146], [-1.1582, 4.567, 7.3829], [-2.2436, 10.4397, 3.1523], [-5.7145, 11.1001, 5.2985], [-3.3443, 11.0996, 1.0276], [-4.5293, 9.0332, 3.1629], [-1.113, 8.4892, 5.2677], [-3.4215, 8.4741, 1.0365], [-2.2661, 10.4917, 9.48], [-5.6819, 11.1227, 11.5952], [-3.3777, 11.1233, 7.3827], [-4.5298, 9.118, 9.4891], [-1.1073, 8.4872, 11.576], [-3.4212, 8.4806, 7.3813], [6.8377, 2.6457, 3.1577], [3.4395, 3.2697, 5.2476], [5.7228, 3.2741, 1.0342], [4.6407, 1.2378, 3.1489], [7.9548, 0.6448, 5.2724], [5.6549, 0.6236, 1.0263], [6.7911, 2.646, 9.4871], [3.367, 3.2879, 11.6148], [5.6879, 3.2791, 7.3828], [4.5237, 1.2819, 9.4807], [7.9533, 0.6412, 11.5869], [5.6316, 0.6386, 7.3753], [4.6423, 6.6087, 3.1772], [1.0973, 7.2445, 5.2651], [3.4324, 7.2444, 1.0609], [2.2636, 6.0032, 3.1646], [5.7228, 4.572, 5.2916], [3.4392, 4.5768, 1.0782], [4.524, 6.5637, 9.4976], [1.1075, 7.2053, 11.5908], [3.4222, 7.2063, 7.3877], [2.2648, 5.196, 9.4892], [5.688, 4.5669, 11.5952], [3.3668, 4.5578, 7.3638], [2.265, 10.5817, 3.1629], [-1.1518, 11.1259, 5.2678], [1.1568, 11.1396, 1.0365], [-0.0203, 9.1751, 3.1522], [3.4503, 8.5152, 5.2988], [1.08, 8.5137, 1.0277], [2.2646, 10.4963, 9.4892], [-1.1578, 11.127, 11.5763], [1.1563, 11.1344, 7.3815], [0.001, 9.1227, 9.4799], [3.4169, 8.491, 11.5953], [1.113, 8.4917, 7.3828], [11.2814, 2.6465, 3.168], [7.9133, 3.2832, 5.2806], [10.2058, 3.2827, 1.045], [9.0597, 1.304, 3.1629], [12.464, 0.6235, 5.3004], [10.1643, 0.6441, 1.0533], [11.3274, 2.6459, 9.491], [7.9001, 3.285, 11.5896], [10.2186, 3.2854, 7.3886], [9.0592, 1.2809, 9.4891], [12.4871, 0.6378, 11.6027], [10.1656, 0.6418, 7.3912], [9.0598, 6.542, 3.163], [5.6554, 7.2225, 5.2999], [7.955, 7.2011, 1.0534], [6.8379, 5.1995, 3.168], [10.2061, 4.5626, 5.2807], [7.9136, 4.5626, 1.045], [9.0594, 6.5646, 9.4889], [5.6319, 7.2074, 11.6026], [7.9534, 7.2044, 7.3909], [6.7912, 5.1997, 9.491], [10.2186, 4.5603, 11.5895], [7.9004, 4.5607, 7.3885], [6.7743, 10.4394, 3.1738], [3.373, 11.1402, 5.2896], [5.6813, 11.1252, 1.0582], [4.5512, 9.1747, 3.1737], [7.9519, 8.4748, 5.2894], [5.6431, 8.4888, 1.0582], [6.7957, 10.4916, 9.498], [3.3733, 11.1337, 11.5967], [5.6873, 11.1271, 7.4022], [4.5286, 9.1228, 9.4981], [7.9511, 8.4803, 11.5968], [5.6371, 8.4875, 7.402], [2.2597, 1.8433, 3.1603], [-1.1389, 1.9598, 1.0618], [1.095, 1.9598, 5.2599], [2.2658, -0.2925, 3.1633], [-1.1299, 1.9594, 7.3877], [1.1401, 1.959, 11.6191], [2.2648, -0.0017, 9.4891], [-3.409, 5.8847, 1.0375], [-1.1383, 5.8857, 5.264], [-0.135, 3.923, 3.163], [-3.3977, 5.8835, 7.3857], [-1.1301, 5.8863, 11.5901], [0.0065, 3.9228, 9.4892], [-5.6665, 9.7955, 1.0524], [-3.3929, 9.796, 5.2738], [-2.2707, 7.8434, 3.1569], [-5.6643, 9.8039, 7.3924], [-3.3952, 9.8037, 11.5858], [-2.2634, 7.8409, 9.4821], [3.4348, 1.9599, 1.0662], [5.6685, 1.9605, 5.2638], [6.8007, 0.0026, 3.1569], [3.3893, 1.9596, 7.359], [5.6594, 1.959, 11.5905], [6.7928, 0.0047, 9.4823], [1.0952, 5.8858, 1.0666], [3.4351, 5.8864, 5.26], [4.666, 3.923, 3.1629], [1.1404, 5.8866, 7.359], [3.3895, 5.8863, 11.619], [4.5231, 3.9229, 9.4893], [-1.1323, 9.8069, 1.0265], [1.1284, 9.819, 5.2737], [2.2655, 8.139, 3.163], [-1.1324, 9.8074, 7.3761], [1.1301, 9.8102, 11.5858], [2.2647, 7.8473, 9.4891], [7.939, 1.9606, 1.0375], [10.1803, 1.9609, 5.2884], [11.3182, 0.0021, 3.169], [7.9274, 1.9625, 7.3858], [10.1913, 1.962, 11.5921], [11.3258, 0.0047, 9.4958], [5.6689, 5.8858, 1.062], [7.9393, 5.8851, 5.2884], [9.0598, 3.923, 3.1629], [5.6595, 5.8867, 7.3876], [7.9276, 5.8832, 11.5921], [9.0593, 3.9228, 9.4891], [3.4017, 9.8187, 1.0522], [5.6625, 9.8075, 5.2996], [6.8014, 7.8437, 3.169], [3.3995, 9.8108, 7.3925], [5.6621, 9.807, 11.6018], [6.7931, 7.8409, 9.4957], [2.266, 3.9234, 3.1631]]}}}, {"form": 2, "energy, eV": {"r²SCAN": 0.29, "PBEsol": 0.42, "RPBE": 0.28}, "in r²SCAN": {"parts": [{"part": "V on Si's site", "moment": 0.31}, {"part": "Si interstitial", "neighbours": {"Si": "1 at 2.15, 1 at 2.17, 1 at 2.19", "V": "1 at 2.20, 1 at 2.40, 1 at 2.52, 2 at 2.56"}}], "the parts' distances from each other, from an antisite's lattice site": [1.58], "other atoms far off any site, with that distance": [["V", 0.67], ["Si", 0.61]]}}, {"form": 3, "energy, eV": {"r²SCAN": 0.53, "PBEsol": 0.72, "RPBE": 0.55}, "in r²SCAN": {"parts": [{"part": "V interstitial", "neighbours": {"Si": "2 at 2.16, 2 at 2.56, 2 at 2.58", "V": "2 at 2.38"}}], "dumbbell": "V and Si share Si's site, 2.17 Å apart.", "other atoms far off any site, with that distance": [["Si", 0.98], ["Si", 0.98]]}}, {"form": 4, "energy, eV": {"r²SCAN": 0.71, "PBEsol": 0.92, "RPBE": 0.7}, "in r²SCAN": {"parts": ["V on Si's site", {"part": "Si interstitial", "neighbours": {"Si": "4 at 2.17", "V": "3 at 2.50, 1 at 2.54"}}], "the parts' distances from each other, from an antisite's lattice site": [3.61], "other atoms far off any site, with that distance": [["Si", 0.63]]}}], "hops, with energies likewise": [{"hop": 1, "from form": 2, "to form": 2, "moves": ["V goes 2.23 Å along about ⟨10-1⟩, from Si's site to Si's site", "Si goes 1.62 Å along about ⟨-111⟩, from off the sites to Si's site", "Si goes 1.62 Å along about ⟨21-1⟩, from Si's site to off the sites"], "saddle, eV": {"r²SCAN": 0.77, "PBEsol": 0.79, "RPBE": 0.66}}, {"hop": 2, "from form": 4, "to form": 1, "moves": ["Si goes 2.01 Å, from Si's site to Si's site", "Si goes 1.57 Å along about ⟨121⟩, from off the sites to Si's site", "V goes 1.23 Å, from Si's site to off the sites"], "saddle, eV": {"r²SCAN": 1.11, "PBEsol": 1.24, "RPBE": 1.04}}, {"hop": 3, "from form": 2, "to form": 2, "moves": ["V goes 2.29 Å along about ⟨110⟩, from Si's site to Si's site", "Si goes 1.56 Å, from off the sites to Si's site", "Si goes 1.56 Å, from Si's site to off the sites"], "saddle, eV": {"r²SCAN": 1.09, "PBEsol": 1.12, "RPBE": 0.91}, "note": "To within 0.15 Å, its saddle is also that of this hop in another orientation, and they share its rate in the diffusion."}, {"hop": 4, "from form": 3, "to form": 1, "moves": ["V goes 1.59 Å"], "saddle, eV": {"r²SCAN": 1.23, "PBEsol": 1.31, "RPBE": 1.14}, "r²SCAN Vineyard prefactor from form 1, THz": 29.0}, {"hop": 5, "from form": 2, "to form": 2, "moves": ["Si goes 1.83 Å along about ⟨001⟩"], "saddle, eV": {"r²SCAN": 1.37, "PBEsol": 1.32, "RPBE": 1.28}, "r²SCAN Vineyard prefactor from form 1, THz": 14.0}, {"hop": 6, "from form": 3, "to form": 2, "moves": ["V goes 2.16 Å, from off the sites to Si's site", "Si goes 1.59 Å along about ⟨21-1⟩, from Si's site to off the sites", "Si goes 0.97 Å along about ⟨-111⟩, from off the sites to Si's site"], "saddle, eV": {"r²SCAN": 1.45, "PBEsol": 1.52, "RPBE": 1.27}, "r²SCAN Vineyard prefactor from form 1, THz": 16.0, "note": "To within 0.15 Å, its saddle is also that of hop 7, and they share its rate in the diffusion."}, {"hop": 7, "from form": 3, "to form": 2, "moves": ["Si goes 1.93 Å", "V goes 1.45 Å, from off the sites to Si's site", "Si goes 1.04 Å along about ⟨-111⟩, from off the sites to Si's site"], "saddle, eV": {"r²SCAN": 1.45, "PBEsol": 1.52, "RPBE": 1.27}, "r²SCAN Vineyard prefactor from form 1, THz": 16.0, "note": "To within 0.15 Å, its saddle is also that of hop 6, and they share its rate in the diffusion."}], "directions": {"in the basal plane": {"the hops in one period of r²SCAN's route, each in some orientation and sense": [5, 3, 5, 3], "limiting hop": {"r²SCAN": 5, "PBEsol": 5, "RPBE": 7}, "migration barrier, eV": {"r²SCAN": 1.37, "PBEsol": 1.32, "RPBE": 1.27, "spread": "0.11 eV, or 8% of their mean size"}, "form 1 isn't on this route, whose barrier from its own lowest form is, in eV": {"r²SCAN": 1.08, "PBEsol": 0.9, "RPBE": 1.0}, "activation energy, with its formation, eV": {"r²SCAN": 7.08, "PBEsol": 6.91, "RPBE": 6.6, "spread": "0.49 eV, or 7% of their mean size"}, "r²SCAN migration volume": 0.3, "rates": {"r²SCAN unstable mode, i THz": 5.7, "r²SCAN Vineyard prefactor from form 1, in the fixed cell, THz": 14.0, "prefactor with thermal expansion, as used, THz": 16.0, "prefactor in a method with another limiting hop or lowest form, from r²SCAN's vibrations of those, with thermal expansion, as used, THz": {"RPBE": 62.0}, "log10 of the passages over one such saddle each way, per second, over the number of defects in the lowest form": {"100 °C": {"r²SCAN": -5.4, "PBEsol": -4.6, "RPBE": -3.3, "spread": 2.1}, "300 °C": {"r²SCAN": 1.1, "PBEsol": 1.6, "RPBE": 2.7, "spread": 1.6}, "400 °C": {"r²SCAN": 2.9, "PBEsol": 3.3, "RPBE": 4.3, "spread": 1.4}}}, "log10 of the defect's own diffusion coefficient at 300 °C, in cm²/s": {"r²SCAN": -13.9, "PBEsol": -13.6, "RPBE": -12.6}, "limiting saddle, in r²SCAN": {"moving atoms": [{"element": "Si", "off the straight line": 0.14, "neighbours": {"V": "1 at 2.08, 2 at 2.32", "Si": "1 at 2.09, 2 at 2.46, 2 at 2.56"}}], "structure": {"elements, in order": "Si108V55", "positions": [[2.2512, 2.6108, 3.1814], [-1.3211, 3.378, 5.2717], [1.153, 3.2763, 1.0632], [-0.0596, 1.2561, 3.1221], [4.4218, 0.0618, 5.2723], [1.1013, 0.6426, 1.035], [2.2591, 2.6479, 9.5082], [-1.1652, 3.288, 11.5977], [1.1471, 3.3465, 7.4212], [0.0039, 1.2862, 9.4802], [3.4276, 0.6363, 11.5978], [1.1293, 0.6679, 7.3619], [0.0067, 6.553, 3.174], [-3.4359, 7.1938, 5.2761], [-1.0979, 7.2037, 1.0626], [-2.276, 5.1984, 3.1686], [1.1154, 4.6347, 5.2988], [-1.1559, 4.5594, 1.0599], [0.0017, 6.5704, 9.5149], [-3.4201, 7.2049, 11.602], [-1.1002, 7.2008, 7.4133], [-2.2692, 5.2063, 9.4993], [1.1572, 4.5565, 11.6135], [-1.1604, 4.5905, 7.403], [-2.2601, 10.4442, 3.1264], [-5.761, 11.0483, 5.2405], [-3.3646, 11.1255, 1.0352], [-4.5505, 9.1087, 3.1516], [-1.1009, 8.3899, 5.2893], [-3.4141, 8.4792, 1.0531], [-2.2645, 10.4962, 9.4903], [-5.6822, 11.1295, 11.5896], [-3.4353, 11.139, 7.3796], [-4.5306, 9.1259, 9.495], [-1.1009, 8.4798, 11.6036], [-3.423, 8.48, 7.3914], [6.7987, 2.6469, 3.1521], [3.4059, 3.3878, 5.3031], [5.6856, 3.2835, 1.0484], [4.4897, 1.3282, 3.164], [8.0384, 0.6819, 5.254], [5.632, 0.6359, 1.0534], [6.8039, 2.6399, 9.4902], [3.3747, 3.279, 11.6058], [5.6907, 3.3095, 7.3917], [4.5368, 1.2741, 9.5084], [7.9601, 0.6364, 11.592], [5.6791, 0.6584, 7.4177], [4.5343, 6.5611, 3.164], [1.1354, 7.1819, 5.2859], [3.4286, 7.1995, 1.0556], [2.2681, 5.1793, 3.1736], [5.6979, 4.5775, 5.2711], [3.369, 4.5526, 1.0577], [4.5382, 6.5658, 9.4977], [1.1127, 7.2017, 11.6095], [3.4375, 7.2055, 7.3939], [2.2635, 5.2064, 9.5162], [5.692, 4.5592, 11.5992], [3.3784, 4.5919, 7.42], [2.2943, 10.4859, 3.1345], [-0.5625, 10.7871, 5.2726], [1.1645, 11.1242, 1.0427], [0.029, 9.0967, 3.1564], [3.4771, 8.4534, 5.2717], [1.1235, 8.4775, 1.0503], [2.2796, 10.4798, 9.493], [-1.1511, 11.1257, 11.5978], [1.1961, 11.1184, 7.3869], [0.0081, 9.1211, 9.5008], [3.4345, 8.4781, 11.5977], [1.1255, 8.4619, 7.4087], [11.2987, 2.6327, 3.1404], [7.9062, 3.3016, 5.2672], [10.2108, 3.285, 1.0442], [9.0681, 1.2753, 3.1298], [12.3982, 0.6394, 5.2445], [10.165, 0.6362, 1.0284], [11.3277, 2.6443, 9.4834], [7.9046, 3.2822, 11.5935], [10.2143, 3.2948, 7.3747], [9.0667, 1.2718, 9.4808], [12.4868, 0.6425, 11.5819], [10.1826, 0.6405, 7.3693], [9.0552, 6.5623, 3.1568], [5.6547, 7.1962, 5.2717], [7.957, 7.2049, 1.0503], [6.7965, 5.1989, 3.1579], [10.1603, 4.5951, 5.2717], [7.8977, 4.5591, 1.0477], [9.06, 6.5723, 9.4957], [5.6447, 7.202, 11.5977], [7.9553, 7.2061, 7.3854], [6.7984, 5.1981, 9.4931], [10.2163, 4.5626, 11.5978], [7.9041, 4.5685, 7.3866], [6.7719, 10.4698, 3.1234], [3.4077, 11.1173, 5.2574], [5.6825, 11.1282, 1.0271], [4.5382, 9.1118, 3.1495], [7.9442, 8.4684, 5.2723], [5.6425, 8.4784, 1.0457], [6.8014, 10.4976, 9.4856], [3.3791, 11.1272, 11.5859], [5.7081, 11.1377, 7.3698], [4.5388, 9.1226, 9.4877], [7.957, 8.4825, 11.5963], [5.6445, 8.4841, 7.3793], [-1.1454, 1.9616, 1.0382], [0.7762, 2.1669, 5.2717], [2.2435, -0.0435, 3.1216], [-1.1119, 1.9859, 7.3496], [1.1294, 1.9632, 11.5976], [2.267, 0.0093, 9.495], [-3.3937, 5.8824, 1.0552], [-1.1547, 5.9008, 5.2815], [-0.0109, 3.8929, 3.1937], [-3.4031, 5.8886, 7.3926], [-1.1336, 5.8827, 11.6071], [-0.0067, 3.9341, 9.5052], [-5.6575, 9.8067, 1.0416], [-3.4107, 9.7543, 5.2624], [-2.2599, 7.8498, 3.1742], [-5.6666, 9.8002, 7.3864], [-3.3904, 9.803, 11.5984], [-2.2634, 7.8516, 9.498], [3.3905, 1.9551, 1.0483], [5.7014, 1.9991, 5.2812], [6.8147, 0.0002, 3.1469], [3.4245, 2.0017, 7.4218], [5.6694, 1.9576, 11.5972], [6.808, -0.0126, 9.4915], [1.1376, 5.8784, 1.0655], [3.3996, 5.8788, 5.2774], [4.5336, 3.9301, 3.1569], [1.1409, 5.9033, 7.4162], [3.4034, 5.8809, 11.6076], [4.5327, 3.919, 9.5018], [-1.1148, 9.802, 1.0521], [1.3237, 9.6967, 5.2715], [2.2738, 7.8299, 3.1632], [-1.1227, 9.7899, 7.3964], [1.1423, 9.8016, 11.5978], [2.2726, 7.8407, 9.503], [7.9227, 1.9572, 1.0454], [10.1665, 1.9725, 5.2618], [11.3124, -0.0168, 3.1272], [7.9263, 1.9552, 7.3693], [10.1928, 1.9633, 11.5884], [11.3322, -0.0016, 9.4779], [5.6625, 5.8789, 1.0518], [7.9225, 5.887, 5.2716], [9.053, 3.9258, 3.1507], [5.6729, 5.8913, 7.3885], [7.9295, 5.8829, 11.5978], [9.063, 3.9206, 9.4881], [3.4056, 9.8031, 1.0403], [5.6681, 9.808, 5.2661], [6.794, 7.833, 3.1549], [3.4153, 9.8074, 7.3801], [5.6683, 9.8037, 11.5879], [6.7995, 7.8483, 9.4916], [2.6237, 1.1006, 5.2717]]}}}, "along c": {"the hops in one period of r²SCAN's route, each in some orientation and sense": [4, 4, 4, 4, 4, 4], "limiting hop": {"r²SCAN": 4, "PBEsol": 4, "RPBE": 4}, "migration barrier, eV": {"r²SCAN": 1.23, "PBEsol": 1.31, "RPBE": 1.14, "spread": "0.17 eV, or 14% of their mean size"}, "activation energy, with its formation, eV": {"r²SCAN": 6.94, "PBEsol": 6.91, "RPBE": 6.47, "spread": "0.47 eV, or 7% of their mean size"}, "r²SCAN migration volume": 0.7, "rates": {"r²SCAN unstable mode, i THz": 3.0, "r²SCAN Vineyard prefactor from form 1, in the fixed cell, THz": 29.0, "prefactor with thermal expansion, as used, THz": 38.0, "log10 of the passages over one such saddle each way, per second, over the number of defects in the lowest form": {"100 °C": {"r²SCAN": -3.1, "PBEsol": -4.2, "RPBE": -1.8, "spread": 2.4}, "300 °C": {"r²SCAN": 2.7, "PBEsol": 2.0, "RPBE": 3.5, "spread": 1.5}, "400 °C": {"r²SCAN": 4.3, "PBEsol": 3.7, "RPBE": 5.0, "spread": 1.3}}}, "log10 of the defect's own diffusion coefficient at 300 °C, in cm²/s": {"r²SCAN": -12.6, "PBEsol": -13.1, "RPBE": -11.8}, "limiting saddle, in r²SCAN": {"moving atoms": [{"element": "V", "off the straight line": 0.34, "neighbours": {"Si": "1 at 2.17, 1 at 2.25, 1 at 2.36, 1 at 2.62, 1 at 2.68", "V": "1 at 2.21, 1 at 2.68"}, "moment": -0.37}], "structure": {"elements, in order": "Si108V55", "positions": [[2.2652, 2.6162, 3.1596], [-1.1976, 3.5044, 5.478], [1.1342, 3.2114, 1.0535], [-1.0374, 1.9234, 3.9187], [3.4649, 0.6358, 5.2798], [1.3419, 0.6408, 0.7726], [2.2816, 2.6506, 9.4536], [-1.1584, 3.284, 11.5834], [1.1471, 3.2686, 7.3681], [0.0017, 1.2608, 9.4701], [3.4566, 0.6394, 11.5524], [1.1026, 0.6111, 7.3705], [0.0162, 6.5692, 3.1589], [-3.421, 7.212, 5.2663], [-1.0885, 7.2082, 1.0425], [-2.2634, 5.3053, 3.1566], [1.1754, 4.5663, 5.266], [-1.1712, 4.5631, 1.0411], [0.0136, 6.5774, 9.4919], [-3.4165, 7.2188, 11.5846], [-1.0916, 7.2356, 7.3785], [-2.2685, 5.2204, 9.4956], [1.1693, 4.5583, 11.6022], [-1.1319, 4.6579, 7.48], [-2.184, 10.4466, 3.1582], [-5.6487, 11.1218, 5.2316], [-3.2643, 11.1023, 1.0051], [-4.4917, 9.0673, 3.1547], [-1.0989, 8.492, 5.2616], [-3.4017, 8.4773, 1.034], [-2.2502, 10.4935, 9.4749], [-5.6636, 11.0806, 11.5329], [-3.3624, 11.1185, 7.3694], [-4.5167, 9.112, 9.4758], [-1.0898, 8.4798, 11.5845], [-3.416, 8.4854, 7.3717], [6.7899, 2.6493, 3.1494], [3.3648, 3.2646, 5.2691], [5.674, 3.2787, 1.0397], [4.566, 1.2648, 3.1516], [7.9647, 0.6399, 5.2765], [5.6823, 0.6429, 1.0344], [6.8042, 2.6422, 9.4705], [3.3781, 3.284, 11.573], [5.6922, 3.2735, 7.3716], [4.5466, 1.2807, 9.4648], [7.9695, 0.6384, 11.5824], [5.6494, 0.6344, 7.3717], [4.5212, 6.5451, 3.1614], [1.1085, 7.2047, 5.2757], [3.4291, 7.202, 1.0561], [2.2634, 5.1795, 3.1474], [5.6816, 4.5456, 5.2677], [3.361, 4.546, 1.0426], [4.5387, 6.5599, 9.4943], [1.1209, 7.2024, 11.5974], [3.4209, 7.1828, 7.3879], [2.2718, 5.1976, 9.4907], [5.6863, 4.5665, 11.5861], [3.369, 4.5462, 7.3786], [2.2684, 10.4757, 3.1599], [-1.1313, 11.1263, 5.2715], [1.1797, 11.1275, 1.0416], [0.0251, 9.1083, 3.1556], [3.418, 8.4559, 5.2863], [1.1277, 8.478, 1.0482], [2.2786, 10.4926, 9.494], [-1.1307, 11.1231, 11.5792], [1.1755, 11.1261, 7.3809], [0.0142, 9.1278, 9.4846], [3.4288, 8.4878, 11.6083], [1.122, 8.4825, 7.3828], [10.9933, 2.9143, 2.8764], [7.8965, 3.2783, 5.2651], [10.0601, 3.3434, 0.8726], [9.0296, 1.2526, 3.1558], [12.484, 0.3693, 5.4794], [10.1728, 0.658, 1.046], [11.3333, 2.6512, 9.477], [7.8943, 3.2911, 11.5709], [10.2289, 3.2843, 7.3668], [9.0669, 1.2755, 9.472], [12.497, 0.6605, 11.601], [10.1915, 0.6371, 7.3746], [9.0499, 6.5624, 3.1511], [5.6332, 7.1716, 5.2756], [7.9567, 7.2228, 1.0476], [6.7663, 5.2058, 3.1599], [10.1768, 4.5846, 5.255], [7.8441, 4.5855, 1.0325], [9.0637, 6.5709, 9.4785], [5.6435, 7.2164, 11.5998], [7.9575, 7.1942, 7.3779], [6.8026, 5.1956, 9.4833], [10.2211, 4.6052, 11.5389], [7.9028, 4.5548, 7.3722], [6.7501, 10.2527, 3.2208], [3.3392, 11.0925, 5.284], [5.7125, 11.187, 1.0843], [4.5054, 9.0814, 3.1782], [7.9565, 8.4654, 5.2793], [5.6415, 8.4875, 1.0639], [6.8152, 10.4611, 9.508], [3.3818, 11.129, 11.6054], [5.6772, 11.0206, 7.501], [4.5394, 9.1135, 9.511], [7.9653, 8.4858, 11.6022], [5.6299, 8.4294, 7.3999], [1.1007, 1.9411, 5.2655], [2.4402, -0.1269, 3.1397], [-1.1274, 1.9455, 7.3905], [1.1539, 1.991, 11.5072], [2.2779, -0.0045, 9.4708], [-3.4107, 5.8952, 1.0258], [-1.1356, 5.9062, 5.2765], [-0.0123, 3.9303, 3.161], [-3.3896, 5.8881, 7.377], [-1.1246, 5.8842, 11.591], [0.0136, 3.9219, 9.4944], [-5.6091, 9.8472, 1.0634], [-3.3957, 9.8061, 5.2556], [-2.2523, 7.841, 3.1539], [-5.6611, 9.7918, 7.3794], [-3.374, 9.796, 11.5713], [-2.2557, 7.852, 9.4824], [3.4449, 1.9561, 1.0244], [5.6768, 1.9544, 5.2639], [6.8175, -0.0066, 3.1594], [3.3972, 1.9485, 7.3678], [5.6764, 1.9603, 11.5761], [6.8076, 0.0007, 9.4759], [1.135, 5.8766, 1.0475], [3.393, 5.8641, 5.2664], [4.5182, 3.9035, 3.158], [1.1436, 5.8854, 7.3839], [3.4032, 5.8877, 11.5993], [4.5428, 3.9215, 9.477], [-1.0897, 9.8006, 1.0336], [1.1389, 9.8017, 5.2735], [2.2678, 7.8267, 3.1644], [-1.1165, 9.8079, 7.3753], [1.1467, 9.8022, 11.5941], [2.2774, 7.8447, 9.4942], [7.913, 1.9621, 1.0317], [10.2503, 1.9638, 5.2308], [11.2997, -0.0263, 3.1965], [7.9434, 1.9583, 7.3712], [10.1946, 1.9589, 11.559], [11.3283, -0.0035, 9.5123], [5.6491, 5.883, 1.0431], [7.9236, 5.8757, 5.2663], [8.9943, 3.9779, 3.1437], [5.6598, 5.863, 7.3827], [7.9272, 5.8964, 11.5856], [9.0665, 3.9242, 9.4708], [3.4292, 9.8205, 1.0639], [5.6562, 9.7392, 5.3205], [6.7939, 7.8146, 3.17], [3.4006, 9.7868, 7.3956], [5.6831, 9.8215, 11.6292], [6.8067, 7.8363, 9.4946], [-1.1616, 1.977, 1.0563], [0.4435, 0.7635, 2.8271]]}}}}, "for reference, copper's vacancy, calculated alike": {"migration barrier, eV": {"r²SCAN": 0.81, "PBEsol": 0.82, "RPBE": 0.69}, "activation energy, with its formation, eV": {"r²SCAN": 1.96, "PBEsol": 2.07, "RPBE": 1.68}}, "run_times": ["r²SCAN relaxation of the crystal, and its stresses in each functional, in our DFT code (9 atoms): 49 s on 16 vCPUs (AMD EPYC).", "r²SCAN relaxation in our DFT code (162 atoms): 15 s on 16 vCPUs (AMD EPYC).", "r²SCAN single point, with a search for lower electronic states, in our DFT code, 12 runs (162 to 163 atoms): 69 to 104 s each on one H200.", "PBEsol single point, with a search for lower electronic states, in our DFT code, 12 runs (162 to 163 atoms): 18 to 25 s each on one H200.", "RPBE single point, with a search for lower electronic states, in our DFT code, 12 runs (162 to 163 atoms): 19 to 27 s each on one H200.", "r²SCAN vibrations in our DFT code, 5 runs (162 to 163 atoms): 15 to 1,323 s each on one H200.", "search for forms and paths on a learned potential (163 atoms): 10,586 s on 16 vCPUs (AMD EPYC).", "r²SCAN single points on proposed structures in our DFT code, 3 runs (163 atoms): 14 to 17 s each on one H200.", "r²SCAN relaxation in our DFT code, 7 runs (163 atoms): 9 to 14 s each on one H200.", "r²SCAN climbing-image elastic band in our DFT code, 10 runs (163 atoms): 27 to 57 s each on one H200."]}